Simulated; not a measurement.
{"series": "Adsorption of the compounds MCl4 on zinc-blende ZnS(110), with one H₂S for each top Zn, a third of them split into SH and H", "what_changes": "the central atom M", "about": "These values are gathered from the members' own records, and the series may have further members that aren't given here. A pair of members is compared in the methods that have both. The methods disagree on it if two put it in opposite orders, each by more than any stated margin, and it's otherwise too close to tell if one is within that margin. Signs are counted likewise. A percentage is null where the mean size is within the margin. Agreement between methods doesn't show that they're right.", "quantities": [{"quantity": "adsorption energy, in eV", "methods_and_checks": ["Plane-wave PAW DFT, with one adsorbate in a periodic slab's cell. A learned potential proposed the poses, r²SCAN+rVV10 relaxed the best, and the other functionals took its lowest structure, which they relaxed again on metals and left as it was elsewhere, so another form may be lower in them. Each value is for the lowest structure found in which the adsorbate stays whole, counted from the clean slab and the free adsorbate, and is negative for binding. A member that reacted in every start, or in effect in its lowest structure, is missing. Reactions weren't searched for and no barrier was calculated, so a member with no remark on a lower product may be only metastable too. Members can also differ in their cell, as each one's coverage shows, and unlike surfaces in their slab's thickness and in how fully they're ended."], "members": [{"member": "SiCl4", "note": "0.8 per nm²; no bond to the surface; counted from another form of the clean slab, 0.06 eV below its first in r²SCAN+rVV10; its class is unchecked against measurements", "r²SCAN+rVV10": -0.39, "rev-vdW-DF2": -0.35, "RPBE-D3": -0.35, "HSE06-D3": -0.5, "ωB97M-V": -0.47}, {"member": "TiCl4", "note": "0.8 per nm²; Ti bonded to the surface's S at 2.55 Å, hydrogen-bonded; counted from another form of the clean slab, 0.06 eV below its first in r²SCAN+rVV10; its class is unchecked against measurements", "r²SCAN+rVV10": -0.64, "rev-vdW-DF2": -0.54, "RPBE-D3": -0.47, "HSE06-D3": -0.85, "ωB97M-V": -0.73}, {"member": "ZrCl4", "note": "0.8 per nm²; Zr bonded to the surface's S at 2.79 Å, hydrogen-bonded; counted from another form of the clean slab, 0.08 eV below its first in r²SCAN+rVV10; the search also met a lower product of a reaction, at -1.19 eV in r²SCAN+rVV10; its class is unchecked against measurements", "r²SCAN+rVV10": -0.96, "rev-vdW-DF2": -0.83, "RPBE-D3": -0.75, "HSE06-D3": -1.15, "ωB97M-V": -1.09}, {"member": "HfCl4", "note": "0.8 per nm²; Hf bonded to the surface's S at 2.75 Å, hydrogen-bonded; counted from another form of the clean slab, 0.08 eV below its first in r²SCAN+rVV10; the search also met a lower product of a reaction, at -1.22 eV in r²SCAN+rVV10; its class is unchecked against measurements", "r²SCAN+rVV10": -0.95, "rev-vdW-DF2": -0.82, "RPBE-D3": -0.75, "HSE06-D3": -1.15, "ωB97M-V": -1.08}], "agreement": {"margin": 0.05, "all methods": {"on_each_member's_sign": {"agree": 4, "disagree": 0}, "on_each_pair's_order": {"agree": 5, "disagree": 0, "too_close_to_tell": 1}}, "rev-vdW-DF2 against r²SCAN+rVV10": {"on_each_member's_sign": {"agree": 4, "disagree": 0}, "on_each_pair's_order": {"agree": 5, "disagree": 0, "too_close_to_tell": 1}, "mean_difference": 0.1, "mean_absolute_difference_as_percent_of_the_mean_size": 13.6, "mean_absolute_difference_in_changes_between_members_as_percent_of_their_mean_size": 14.9}, "RPBE-D3 against r²SCAN+rVV10": {"on_each_member's_sign": {"agree": 4, "disagree": 0}, "on_each_pair's_order": {"agree": 5, "disagree": 0, "too_close_to_tell": 1}, "mean_difference": 0.155, "mean_absolute_difference_as_percent_of_the_mean_size": 21.1, "mean_absolute_difference_in_changes_between_members_as_percent_of_their_mean_size": 26.7}, "HSE06-D3 against r²SCAN+rVV10": {"on_each_member's_sign": {"agree": 4, "disagree": 0}, "on_each_pair's_order": {"agree": 5, "disagree": 0, "too_close_to_tell": 1}, "mean_difference": -0.177, "mean_absolute_difference_as_percent_of_the_mean_size": 24.1, "mean_absolute_difference_in_changes_between_members_as_percent_of_their_mean_size": 15.3}, "ωB97M-V against r²SCAN+rVV10": {"on_each_member's_sign": {"agree": 4, "disagree": 0}, "on_each_pair's_order": {"agree": 5, "disagree": 0, "too_close_to_tell": 1}, "mean_difference": -0.108, "mean_absolute_difference_as_percent_of_the_mean_size": 14.6, "mean_absolute_difference_in_changes_between_members_as_percent_of_their_mean_size": 9.4}}}]}